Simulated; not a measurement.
{"material": "Pa-3 SrN₂O₆(110) on F-43m SiC(110)", "family": "junctions of semiconductors and insulators", "design": {"substrate": "SiC", "film": "SrN2O6", "fit": 1}, "method": "One abrupt interface between two stoichiometric slabs in vacuum, at 0 K, with the film strained to the substrate. Indices are on the axes of each space group's standard setting. Each crystal was relaxed beforehand in r²SCAN+rVV10 in VASP. The learned potential PET-MAD ranked its faces and endings, and with D3 chose the arrangement, and but for magnetic metals and some other magnets set the film's thinning and inner displacements and each slab's far face, which DFT holds as they are. r²SCAN+rVV10 in our DFT code (PAW, 480 eV, dipole correction) relaxed up to 6 Å on each side of the interface, and the same atoms of each slab alone, for up to three pairs of endings. The values are those of the pair with the highest work of separation less the cost of its two cuts, which is the potential's less what the bare slabs gain in DFT. Band edges are those of the unstrained bulk crystals in HSE06, plus any spin–orbit shift from r²SCAN in VASP, lined up by the atoms' potentials in each slab's middle, and followed to the interface along any field there.", "check_against_measurements": {"summary": "The valence offsets were compared with published measurements on 103 pairs, whatever face was measured, and the conduction offsets on 40, many of them derived from measured gaps. They were 0.91 and 0.93 eV off (root mean square). Half of the valence offsets were within 0.38 eV, but 19 missed by over 1 eV, and the worst by 3.9 eV. Sorted afterwards, those with a face that is said to be made neutral by a partly filled plane, or with a warning of a field, did no better than predicting no change, and those with a gap of over 6 eV were about 1.2 eV off. The work and the dipole are unchecked. About a fifth of the library was added after this comparison: most of its magnets, ordered alloys and semimetals, every crystal of over 24 atoms, and those with Pr, Nd or a noble gas.", "properties": {"valence offset": {"bar": "missed, with a mean error in a change of 0.92 eV, against a bar of 0.35 and 1.76 for predicting no change", "least_change_taken_as_resolved": "0.95 eV"}, "conduction offset": {"bar": "missed, with a mean error in a change of 0.70 eV, against a bar of 0.35 and 1.42 for predicting no change", "least_change_taken_as_resolved": "0.95 eV"}}}, "known_limit": "Our DFT code often warns that a k-mesh, which is shifted off Γ, lacks the crystal's symmetry. For 107 bulk crystals with that warning, the HSE06 gaps were within 0.1 eV of VASP's. Its effect on the slabs is untested.", "warnings": ["Only those faces of SrN₂O₆ that have small cells were tried, so it may have one of lower energy.", "Nothing tests how far the two crystals would react in time, or whether this interface could be grown. Other faces, endings or oxygen contents can give very different values."], "caution": "Some of these results are doubtful; see the notes after them.", "substrate": {"formula": "SiC", "space_group": "F-43m", "lattice_lengths_A": [4.35, 4.35, 4.35], "face": "(110)", "cells_in_the_ending": 1, "outer_planes_before_relaxing": "SiC, SiC at 1.5 Å", "on_the_relaxed_bare_face": "each element's outermost atom lies at a depth of 0.0 Å for C and 0.2 Å for Si", "hse06_gap_eV": 2.22, "r2scan_rvv10_gap_without_spin_orbit_coupling_eV": 1.68, "spin_orbit_coupling_included": false, "bare_ionisation_energy_eV": 6.72, "bare_electron_affinity_eV": 4.5}, "film": {"formula": "SrN2O6", "space_group": "Pa-3", "lattice_lengths_A": [7.684, 7.684, 7.684], "face": "(110)", "cells_in_the_ending": 1, "outer_planes_before_relaxing": "O₃, NO at 0.4 Å, Sr₂N₂O₂ at 1.4 Å, O₂ at 1.6 Å", "on_the_relaxed_bare_face": "each element's outermost atom lies at a depth of 0.0 Å for O, 0.5 Å for N and 2.1 Å for Sr", "note": "The lattice lengths are the unstrained crystal's, and the bare levels the strained film's.", "hse06_gap_eV": 5.78, "r2scan_rvv10_gap_without_spin_orbit_coupling_eV": 4.31, "spin_orbit_coupling_included": true, "bare_ionisation_energy_eV": 9.15, "bare_electron_affinity_eV": 3.37}, "fit": "1 cell of SrN₂O₆(110) on 6 of SiC(110), with [001] along [1-1-1], in 80.3 Å² and 270 atoms; the film is strained by −1.9% and −1.9% in the plane and +1.6% along its normal", "values": {"valence_offset_eV": -3.7, "conduction_offset_eV": -0.14, "work_of_separation_J_per_m2": 1.17, "shortest_distance_across_A": 1.49, "interface_dipole_eV": -1.27, "alignment": "between types I and II, as the two conduction edges are nearly level"}, "standard_errors": {}, "definitions": {"valence_offset_eV": "The film's valence edge less the substrate's.", "conduction_offset_eV": "The film's conduction edge less the substrate's.", "work_of_separation_J_per_m2": "The energy to part the interface into two relaxed slabs, with the film still strained.", "shortest_distance_across_A": "The shortest distance between an atom of the substrate and one of the film.", "interface_dipole_eV": "How far joining raises the film's levels against the substrate's, from where a common vacuum level puts them."}, "search": ["the learned potential PET-MAD, with D3's dispersion, relaxed 32 placings, and has a work of separation of 1.36 J/m² for this one", "SiC ends, before relaxing and in one cell of its face, in SiC, SiC at 1.5 Å", "SrN₂O₆ ends, before relaxing and in one cell of its face, in O₃, NO at 0.4 Å, Sr₂N₂O₂ at 1.4 Å, O₂ at 1.6 Å"], "other_endings": [], "bonding": "shortest distance across 1.49 Å (O–C, the film's atom first); contacts within 1.17 times their covalent radii and 0.7 Å of both atoms' shortest: O–C 1.2 per nm² at 1.49 Å, O–Si 6.2 per nm² at 1.64–2.01 Å, Sr–C 2.5 per nm² at 2.63–2.72 Å", "structure": {"cell_A": [[6.152, 4.35, 0.0], [-6.152, 8.701, 0.0], [0.0, 0.0, 51.2]], "symbols": "Si C Si C Si C Si C Si C Si C Si C Si C Si C Si C Si C Si C Si C Si C Si C Si C Si C Si C Si C Si C Si C Si C Si C Si C Si C Si C Si C Si C Si C Si C Si C Si C Si C Si C Si C Si C Si C Si C Si C Si C Si C Si C Si C Si C Si C Si C Si C Si C Si C Si C Si C Si C Si C Si C Si C Si C Si C Si C Si C Si C Si C Si C Si C Si C Si C Si C Si C Si C Si C Si C Si C Si C O O O O N O O Sr Sr N N O O N O O O O O O O O N O O Sr Sr N N O O N O O O O O O O O N O O Sr Sr N N O O N O O O O O O O O N O O Sr Sr N N O O N O O O O O O O O N O O Sr Sr N N O O N O O O O O O O O N O O Sr Sr N N O O N O O O O O O O O N O O Sr Sr N N O O N O O O O", "substrate_atoms": 144, "positions_from_the_learned_potential_A": [[-1.54, 6.3, 6.75], [-3.08, 5.48, 6.51], [-3.08, 4.35, 7.98], [-1.54, 7.64, 8.02], [-1.54, 6.52, 9.59], [-3.08, 5.43, 9.56], [-3.08, 4.35, 11.1], [-1.54, 7.62, 11.11], [-1.54, 6.53, 12.64], [-3.08, 5.44, 12.64], [3.08, 8.7, 14.18], [-1.54, 7.61, 14.18], [-1.54, 6.53, 15.72], [-3.08, 5.44, 15.72], [3.08, 8.7, 17.26], [-1.54, 7.61, 17.26], [-1.53, 6.52, 18.8], [-3.07, 5.43, 18.79], [3.07, 8.7, 20.33], [-1.53, 7.61, 20.32], [-1.51, 6.55, 21.91], [-3.07, 5.49, 21.87], [3.01, 8.69, 23.29], [-1.53, 7.69, 23.33], [-1.54, 10.65, 6.75], [-3.08, 9.83, 6.51], [-3.08, 8.7, 7.98], [4.61, 3.29, 8.02], [-1.54, 10.87, 9.59], [-3.08, 9.79, 9.56], [-3.08, 8.7, 11.1], [4.61, 3.27, 11.11], [-1.54, 10.88, 12.64], [-3.08, 9.79, 12.64], [-3.08, 8.7, 14.18], [-1.54, 11.96, 14.18], [-1.54, 10.88, 15.72], [-3.08, 9.79, 15.72], [-3.08, 8.7, 17.26], [-1.54, 11.96, 17.26], [-1.54, 10.88, 18.8], [-3.07, 9.79, 18.78], [-3.07, 8.69, 20.3], [-1.54, 11.95, 20.32], [-1.53, 10.89, 21.93], [-3.06, 9.81, 21.83], [-3.08, 8.5, 23.12], [4.62, 3.29, 23.36], [1.53, 1.95, 6.75], [-0.0, 1.13, 6.51], [-0.0, 0.0, 7.98], [1.54, 3.29, 8.02], [1.54, 2.17, 9.59], [-0.0, 1.08, 9.56], [-0.0, 0.0, 11.1], [1.54, 3.27, 11.11], [1.54, 2.18, 12.64], [-0.0, 1.09, 12.64], [0.0, 13.05, 14.18], [1.54, 3.26, 14.18], [1.54, 2.18, 15.72], [0.0, 1.09, 15.72], [-0.0, 13.05, 17.26], [1.54, 3.26, 17.26], [1.54, 2.17, 18.78], [-0.0, 1.1, 18.77], [-0.0, 13.04, 20.28], [1.53, 3.26, 20.3], [1.54, 2.15, 21.84], [-0.0, 1.1, 21.78], [-0.03, 12.94, 23.19], [1.54, 3.27, 23.23], [1.53, 6.3, 6.75], [-0.0, 5.48, 6.51], [-0.0, 4.35, 7.98], [1.54, 7.64, 8.02], [1.54, 6.52, 9.59], [-0.0, 5.43, 9.56], [-0.0, 4.35, 11.1], [1.54, 7.62, 11.11], [1.54, 6.53, 12.64], [-0.0, 5.44, 12.64], [0.0, 4.35, 14.18], [1.54, 7.61, 14.18], [1.54, 6.53, 15.72], [0.0, 5.44, 15.72], [0.0, 4.35, 17.26], [1.54, 7.61, 17.26], [1.55, 6.53, 18.81], [0.0, 5.44, 18.8], [0.02, 4.36, 20.35], [1.54, 7.6, 20.35], [1.56, 6.53, 21.95], [0.0, 5.45, 21.92], [0.09, 4.25, 23.34], [1.55, 7.67, 23.39], [1.53, 10.65, 6.75], [-0.0, 9.83, 6.51], [-0.0, 8.7, 7.98], [-4.62, 7.64, 8.02], [1.54, 10.87, 9.59], [-0.0, 9.79, 9.56], [-0.0, 8.7, 11.1], [-4.62, 7.62, 11.11], [1.54, 10.88, 12.64], [-0.0, 9.79, 12.64], [0.0, 8.7, 14.18], [-4.61, 7.61, 14.18], [1.54, 10.88, 15.72], [0.0, 9.79, 15.72], [-0.0, 8.7, 17.26], [-4.61, 7.61, 17.26], [1.54, 10.87, 18.79], [-0.0, 9.78, 18.8], [0.01, 8.7, 20.36], [-4.61, 7.6, 20.31], [-4.62, 6.56, 21.91], [0.01, 9.81, 21.9], [0.0, 8.58, 23.33], [-4.64, 7.7, 23.36], [4.61, 6.3, 6.75], [3.07, 5.48, 6.51], [3.08, 4.35, 7.98], [-1.54, 3.29, 8.02], [4.61, 6.52, 9.59], [3.07, 5.43, 9.56], [3.08, 4.35, 11.1], [-1.54, 3.27, 11.11], [4.61, 6.53, 12.64], [3.08, 5.44, 12.64], [3.08, 4.35, 14.18], [-1.54, 3.26, 14.18], [4.61, 6.53, 15.72], [3.08, 5.44, 15.72], [3.08, 4.35, 17.26], [-1.54, 3.26, 17.26], [-1.54, 2.18, 18.8], [3.08, 5.44, 18.8], [3.07, 4.34, 20.36], [-1.53, 3.27, 20.35], [4.59, 6.47, 21.84], [3.07, 5.42, 21.92], [3.06, 4.2, 23.48], [-1.53, 3.3, 23.36], [2.13, 5.7, 44.64], [3.28, 3.85, 44.69], [0.16, 0.65, 43.64], [-2.11, 9.51, 43.69], [2.94, 4.89, 44.14], [3.43, 5.18, 42.99], [-2.76, 7.74, 42.63], [-1.23, 11.73, 42.61], [2.01, 7.21, 42.53], [-2.26, 8.87, 42.65], [0.18, 1.34, 42.61], [0.52, 2.53, 42.6], [0.87, 9.63, 42.91], [1.5, 10.13, 41.94], [-0.18, 0.8, 41.51], [-1.88, 9.38, 41.54], [-0.32, 6.93, 41.41], [0.86, 5.13, 41.37], [1.09, 11.17, 41.4], [-3.61, 5.22, 41.52], [4.1, 7.22, 41.0], [2.87, 3.15, 40.9], [-0.14, 5.77, 40.98], [-0.94, 5.27, 40.18], [-1.37, 11.84, 39.87], [0.45, 2.87, 39.92], [-2.62, 7.31, 39.97], [3.51, 7.19, 39.89], [3.54, 3.09, 39.82], [2.26, 7.18, 39.86], [-4.3, 9.28, 39.64], [-5.09, 8.74, 38.84], [-1.99, 2.83, 38.84], [2.94, 2.98, 38.74], [-1.49, 9.33, 38.63], [-0.19, 7.61, 38.5], [0.12, 0.7, 38.37], [-4.95, 7.54, 38.53], [-3.34, 5.26, 38.23], [1.13, 4.99, 38.19], [-0.47, 8.77, 38.16], [0.23, 9.38, 37.32], [0.3, 3.27, 37.15], [1.97, 7.27, 37.12], [-1.11, 11.62, 37.12], [0.85, 4.39, 37.11], [-3.08, 5.8, 37.12], [-2.53, 6.92, 37.09], [3.7, 5.17, 36.92], [4.4, 5.77, 36.07], [-3.36, 5.21, 36.04], [1.12, 4.93, 36.0], [2.85, 2.69, 35.67], [-2.45, 9.47, 36.02], [4.25, 6.99, 35.81], [5.28, 5.14, 35.44], [-5.14, 7.31, 35.52], [-0.21, 7.25, 35.39], [-3.27, 10.17, 35.4], [-4.02, 9.63, 34.56], [1.55, 7.91, 34.34], [-2.65, 7.27, 34.36], [0.43, 2.92, 34.36], [0.46, 11.42, 34.4], [0.4, 7.48, 34.31], [-0.69, 10.97, 34.37], [-1.27, 4.91, 34.15], [-2.03, 4.38, 33.31], [-5.08, 7.3, 33.32], [-0.16, 7.24, 33.19], [1.73, 5.04, 33.27], [2.76, 3.2, 32.88], [-2.85, 5.08, 32.7], [-1.98, 3.15, 33.04], [-0.26, 0.91, 32.71], [-1.94, 9.34, 32.67], [2.6, 4.42, 32.64], [3.31, 5.03, 31.8], [-2.78, 7.63, 31.63], [-1.11, 11.62, 31.6], [1.97, 7.27, 31.6], [-2.22, 8.74, 31.59], [-0.0, 1.45, 31.6], [0.55, 2.57, 31.57], [0.62, 9.52, 31.4], [1.33, 10.12, 30.55], [-0.28, 0.86, 30.52], [-2.01, 9.3, 30.48], [-0.32, 7.13, 30.0], [0.7, 5.23, 30.33], [1.06, 11.29, 30.2], [2.32, 9.55, 30.04], [4.0, 7.16, 29.87], [2.82, 3.07, 29.95], [-0.23, 5.9, 29.83], [-1.1, 5.33, 29.13], [-1.49, 11.69, 28.81], [0.38, 2.98, 28.98], [-2.76, 7.33, 28.88], [3.46, 7.12, 28.75], [3.43, 3.16, 28.87], [2.23, 6.97, 28.64], [-4.25, 9.39, 28.43], [-5.18, 8.86, 27.77], [-1.98, 2.87, 27.71], [2.79, 3.48, 27.83], [-1.6, 9.5, 26.64], [-0.16, 7.92, 26.47], [-0.09, 0.78, 27.58], [-5.04, 7.72, 27.28], [-3.53, 5.27, 27.07], [0.51, 5.19, 27.03], [-0.64, 8.96, 26.07], [-0.15, 9.57, 25.01], [0.59, 3.28, 26.02], [2.15, 6.9, 25.97], [4.69, 3.37, 26.09], [0.4, 4.47, 26.03], [-3.09, 5.76, 26.02], [-2.6, 6.85, 25.9], [2.98, 4.84, 24.98], [-1.05, 1.66, 25.22], [-3.16, 4.9, 24.99], [0.03, 5.12, 24.91], [-1.69, 2.72, 24.7], [-0.13, 1.15, 24.52]], "relaxed_positions_A": [[-1.54, 6.3, 6.75], [-3.08, 5.48, 6.51], [-3.08, 4.35, 7.98], [-1.54, 7.64, 8.02], [-1.54, 6.52, 9.59], [-3.08, 5.43, 9.56], [-3.08, 4.35, 11.1], [-1.54, 7.62, 11.11], [-1.54, 6.53, 12.64], [-3.08, 5.44, 12.64], [3.08, 8.7, 14.18], [-1.54, 7.61, 14.18], [-1.54, 6.53, 15.72], [-3.08, 5.44, 15.72], [3.08, 8.7, 17.26], [-1.54, 7.61, 17.26], [-1.53, 6.53, 18.8], [-3.08, 5.44, 18.8], [3.06, 8.71, 20.34], [-1.53, 7.6, 20.33], [-1.53, 6.55, 21.93], [-3.07, 5.48, 21.89], [3.0, 8.67, 23.28], [-1.54, 7.65, 23.39], [-1.54, 10.65, 6.75], [-3.08, 9.83, 6.51], [-3.08, 8.7, 7.98], [4.61, 3.29, 8.02], [-1.54, 10.87, 9.59], [-3.08, 9.79, 9.56], [-3.08, 8.7, 11.1], [4.61, 3.27, 11.11], [-1.54, 10.88, 12.64], [-3.08, 9.79, 12.64], [-3.08, 8.7, 14.18], [-1.54, 11.96, 14.18], [-1.54, 10.88, 15.72], [-3.08, 9.79, 15.72], [-3.08, 8.7, 17.26], [-1.54, 11.96, 17.26], [-1.54, 10.88, 18.8], [-3.08, 9.79, 18.79], [-3.07, 8.69, 20.31], [-1.54, 11.95, 20.33], [-1.53, 10.89, 21.92], [-3.07, 9.81, 21.86], [-3.08, 8.5, 23.16], [4.63, 3.29, 23.38], [1.53, 1.95, 6.75], [-0.0, 1.13, 6.51], [-0.0, 0.0, 7.98], [1.54, 3.29, 8.02], [1.54, 2.17, 9.59], [-0.0, 1.08, 9.56], [-0.0, 0.0, 11.1], [1.54, 3.27, 11.11], [1.54, 2.18, 12.64], [0.0, 1.09, 12.64], [0.0, 13.05, 14.18], [1.54, 3.26, 14.18], [1.54, 2.18, 15.72], [0.0, 1.09, 15.72], [0.0, 13.05, 17.26], [1.54, 3.26, 17.26], [1.54, 2.18, 18.79], [-0.0, 1.09, 18.78], [-0.01, 13.04, 20.29], [1.54, 3.26, 20.32], [1.53, 2.15, 21.85], [-0.01, 1.1, 21.8], [-0.02, 12.96, 23.2], [1.53, 3.25, 23.28], [1.53, 6.3, 6.75], [-0.0, 5.48, 6.51], [-0.0, 4.35, 7.98], [1.54, 7.64, 8.02], [1.54, 6.52, 9.59], [-0.0, 5.43, 9.56], [-0.0, 4.35, 11.1], [1.54, 7.62, 11.11], [1.54, 6.53, 12.64], [0.0, 5.44, 12.64], [0.0, 4.35, 14.18], [1.54, 7.61, 14.18], [1.54, 6.53, 15.72], [0.0, 5.44, 15.72], [0.0, 4.35, 17.26], [1.54, 7.61, 17.26], [1.54, 6.53, 18.81], [0.0, 5.44, 18.81], [0.01, 4.35, 20.35], [1.54, 7.61, 20.35], [1.55, 6.54, 21.94], [0.0, 5.45, 21.92], [0.07, 4.27, 23.34], [1.54, 7.65, 23.42], [1.53, 10.65, 6.75], [-0.0, 9.83, 6.51], [-0.0, 8.7, 7.98], [-4.62, 7.64, 8.02], [1.54, 10.87, 9.59], [-0.0, 9.79, 9.56], [-0.0, 8.7, 11.1], [-4.62, 7.62, 11.11], [1.54, 10.88, 12.64], [0.0, 9.79, 12.64], [0.0, 8.7, 14.18], [-4.61, 7.61, 14.18], [1.54, 10.88, 15.72], [0.0, 9.79, 15.72], [0.0, 8.7, 17.26], [-4.61, 7.61, 17.26], [1.54, 10.87, 18.8], [-0.0, 9.79, 18.81], [-0.0, 8.7, 20.35], [-4.61, 7.6, 20.33], [-4.63, 6.55, 21.93], [0.0, 9.81, 21.92], [-0.02, 8.57, 23.33], [-4.64, 7.68, 23.4], [4.61, 6.3, 6.75], [3.07, 5.48, 6.51], [3.08, 4.35, 7.98], [-1.54, 3.29, 8.02], [4.61, 6.52, 9.59], [3.07, 5.43, 9.56], [3.08, 4.35, 11.1], [-1.54, 3.27, 11.11], [4.61, 6.53, 12.64], [3.08, 5.44, 12.64], [3.08, 4.35, 14.18], [-1.54, 3.26, 14.18], [4.61, 6.53, 15.72], [3.08, 5.44, 15.72], [3.08, 4.35, 17.26], [-1.54, 3.26, 17.26], [-1.54, 2.18, 18.8], [3.08, 5.44, 18.81], [3.08, 4.35, 20.36], [-1.55, 3.28, 20.36], [4.59, 6.48, 21.85], [3.06, 5.43, 21.94], [3.07, 4.22, 23.48], [-1.54, 3.32, 23.39], [2.16, 5.72, 44.55], [3.31, 3.87, 44.6], [0.19, 0.67, 43.55], [-2.08, 9.53, 43.6], [2.97, 4.91, 44.05], [3.47, 5.2, 42.9], [-2.73, 7.76, 42.54], [-1.2, 11.74, 42.52], [2.04, 7.23, 42.44], [-2.23, 8.89, 42.56], [0.22, 1.35, 42.52], [0.55, 2.55, 42.51], [0.9, 9.65, 42.82], [1.53, 10.15, 41.85], [-0.15, 0.82, 41.42], [-1.84, 9.4, 41.45], [-0.29, 6.95, 41.32], [0.89, 5.15, 41.28], [1.12, 11.18, 41.31], [-3.58, 5.24, 41.43], [4.13, 7.24, 40.91], [2.9, 3.17, 40.81], [-0.11, 5.79, 40.89], [-0.91, 5.28, 40.09], [-1.34, 11.86, 39.78], [0.48, 2.89, 39.83], [-2.59, 7.32, 39.88], [3.54, 7.21, 39.8], [3.57, 3.11, 39.73], [2.29, 7.2, 39.77], [-4.27, 9.29, 39.55], [-5.06, 8.75, 38.75], [-1.96, 2.85, 38.75], [2.97, 3.0, 38.65], [-1.46, 9.34, 38.54], [-0.16, 7.62, 38.41], [0.15, 0.71, 38.28], [-4.92, 7.56, 38.44], [-3.31, 5.28, 38.14], [1.16, 5.0, 38.1], [-0.44, 8.79, 38.07], [0.27, 9.39, 37.23], [0.33, 3.29, 37.06], [2.0, 7.29, 37.03], [-1.08, 11.64, 37.03], [0.88, 4.41, 37.02], [-3.05, 5.82, 37.03], [-2.5, 6.94, 37.0], [3.73, 5.19, 36.83], [4.43, 5.79, 35.98], [-3.33, 5.23, 35.95], [1.15, 4.95, 35.91], [2.88, 2.71, 35.58], [-2.41, 9.49, 35.93], [4.28, 7.0, 35.72], [5.31, 5.16, 35.35], [-5.11, 7.32, 35.43], [-0.18, 7.27, 35.3], [-3.23, 10.18, 35.31], [-3.99, 9.65, 34.47], [1.58, 7.93, 34.25], [-2.62, 7.29, 34.27], [0.46, 2.94, 34.27], [0.5, 11.44, 34.31], [0.43, 7.5, 34.22], [-0.66, 10.99, 34.28], [-1.24, 4.93, 34.06], [-2.0, 4.4, 33.22], [-5.05, 7.32, 33.23], [-0.13, 7.26, 33.1], [1.76, 5.06, 33.18], [2.8, 3.22, 32.79], [-2.82, 5.1, 32.61], [-1.95, 3.17, 32.95], [-0.23, 0.93, 32.62], [-1.91, 9.35, 32.58], [2.64, 4.44, 32.55], [3.34, 5.04, 31.71], [-2.75, 7.64, 31.54], [-1.07, 11.64, 31.51], [2.0, 7.29, 31.51], [-2.19, 8.76, 31.5], [0.03, 1.47, 31.51], [0.58, 2.59, 31.48], [0.65, 9.54, 31.31], [1.36, 10.14, 30.46], [-0.25, 0.88, 30.43], [-1.96, 9.32, 30.4], [-0.3, 7.12, 30.01], [0.69, 5.22, 30.36], [1.08, 11.31, 30.12], [2.35, 9.56, 29.97], [4.08, 7.22, 29.89], [2.86, 3.05, 29.92], [-0.23, 5.89, 29.83], [-1.08, 5.32, 29.11], [-1.43, 11.65, 28.82], [0.43, 3.01, 28.81], [-2.69, 7.34, 28.66], [3.5, 7.1, 28.79], [3.49, 3.13, 28.84], [2.27, 6.93, 28.74], [-4.25, 9.39, 28.41], [-5.17, 8.83, 27.76], [-1.98, 2.78, 27.73], [2.87, 3.4, 27.78], [-1.6, 9.46, 26.72], [-0.15, 7.88, 26.49], [-0.09, 0.74, 27.57], [-5.01, 7.68, 27.29], [-3.43, 5.18, 27.16], [0.58, 5.13, 27.07], [-0.65, 8.93, 26.11], [-0.2, 9.56, 25.06], [0.62, 3.22, 26.02], [2.15, 6.83, 25.94], [4.76, 3.33, 26.0], [0.42, 4.42, 26.04], [-3.08, 5.68, 26.07], [-2.63, 6.8, 25.97], [3.0, 4.8, 25.01], [-0.99, 1.66, 25.28], [-3.29, 4.9, 25.05], [0.04, 5.09, 24.95], [-1.69, 2.7, 24.74], [-0.07, 1.17, 24.56]], "largest_force_eV_per_A": 0.202}, "notes_on_the_results": {"warnings": ["Alone, the slab of SiC has states deep in its gap, as a face that isn't fully reconstructed does. Its bare levels, the dipole and the work may therefore be far from a real surface's, and so may the line-up where the crystals hardly bond.", "The joined cell has rearranged, moving an atom of O in SrN₂O₆ by 1.2 Å, and another search could end elsewhere.", "The crystals have begun to react or mix, and the values include that. These atoms have lost at least half of their shortest bonds to their own crystal, and are bonded to the other: 1 O of SrN₂O₆ (from N to Si).", "In the joined cell, through much of the slab of SrN₂O₆, some distances between neighbours have changed by about 0.3 Å beyond any strain, so it may no longer have the structure that is named."]}, "run_times": ["structure search with the learned potential PET-MAD and D3 (270 atoms): 937 s on 16 vCPUs (AMD EPYC).", "r²SCAN+rVV10 potentials and edges of a bulk crystal in our DFT code, 2 runs (2 to 36 atoms): 6 s each on 16 vCPUs (AMD EPYC, Intel Xeon).", "HSE06 band edges of a bulk crystal in our DFT code (2 atoms): 8 s on 16 vCPUs (Intel Xeon).", "HSE06 band edges of a bulk crystal in our DFT code (36 atoms): 16 s on 60 vCPUs (AMD EPYC).", "r²SCAN+rVV10 relaxation of a slab in our DFT code, 3 runs (126 to 270 atoms): 81 to 1,710 s each on 16 vCPUs (Intel Xeon).", "r²SCAN+rVV10 single point of a slab in our DFT code, 3 runs (126 to 270 atoms): 55 to 424 s each on 16 vCPUs (Intel Xeon)."]}